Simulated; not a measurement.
{"property": "how strain changes a point defect's energies", "host": "silicon", "formula": "Si", "defect": "In on a site of Si paired with an interstitial Na", "symbol": "In_Si–Na_i", "method": "Plane-wave PAW DFT, in a supercell of 256 sites with one k-point away from Γ, Gaussian smearing of 0.01 eV and no symmetry, at 0 K and without vibrations, dispersion or spin–orbit coupling. Each charge starts from its own lowest site, structure and spin, which a search of many sites, rebonded shapes and random moves had found in r²SCAN and HSE06, without strain and with an older build. HSE06 relaxed the atoms to 0.005 eV/Å without strain, and to 0.01 at each strain of the series. DD-r²SCAN and r²SCAN each moved the atoms again, without strain. Each method has its own lattice and elastic constants, and its cutoff's middle is 390 eV in HSE06, 450 eV in DD-r²SCAN and 450 eV in r²SCAN. DD-r²SCAN is a dielectric-dependent global hybrid on r²SCAN, whose 8.5% of exact exchange is the inverse of r²SCAN's optical permittivity. G₀W₀ gives only the slope of the host's gap, on r²SCAN's orbitals and lattice and among 6×6×6 k-points, and warned that its gap or screening isn't converged. Each relaxed cell was searched for lower electronic states. A strained one starts from the unstrained structure and magnetic order, so another form may come lower under strain. Dipoles come from the stress less the perfect supercell's, averaged over the defect's own symmetry.", "known_error": "Against measurements, and as a share of their mean size, HSE06 missed the volumes of 12 dopants in Si, Ge, GaAs and diamond by 20% on average, the pressure shifts of 16 levels in Si, Ge, GaAs and InP by 19%, and the traceless dipoles of 6 defects in Si and diamond by 26%, with every clear sign right. Most of those levels' shifts are largely the band's own. No other host was checked, and so no oxide or nitride.", "definitions": "Strain and stress are positive in tension. The conventional cell's a lies along x and its b in the plane of x and y, and tensors are listed as xx, yy, zz, yz, xz and xy. The elastic dipole is minus the formation energy's slope in the strain, with the atoms' chemical potentials fixed. The relaxation volume is that energy's slope in the pressure, where 1 Å³ is 6.24 meV/GPa. It's the crystal's change of volume at a fixed number of sites. An atom's listed neighbours are only its nearest, and may leave out bonds that are over about a tenth longer. Under biaxial strain the crystal is a film on the named plane with a free face, and under uniaxial stress a bar along the named direction with free sides, both by linear elasticity. Slopes are for the printed orientation under each equivalent plane or direction. The series takes at each sign the one that lowers the energy most, as if the defect could turn.", "notes": [], "host_crystal": {"space_group": "Fd-3m", "a_b_c_Å": {"HSE06": [5.439, 5.439, 5.439], "DD-r²SCAN": [5.438, 5.438, 5.438], "r²SCAN": [5.444, 5.444, 5.444]}, "volume_per_atom_Å3": {"HSE06": 20.11, "DD-r²SCAN": 20.1, "r²SCAN": 20.17}, "bulk_modulus_GPa": {"HSE06": 98, "DD-r²SCAN": 99, "r²SCAN": 97}, "elastic_constants_in_HSE06_GPa": {"C11": 169, "C12": 63, "C44": 81}, "band_gap_eV": {"HSE06": 1.14, "DD-r²SCAN": 1.13, "r²SCAN": 0.77}, "gap_under_pressure_meV_per_GPa": {"HSE06": -17.8, "DD-r²SCAN": -17.0, "r²SCAN": -17.7, "G₀W₀": -15.4}}, "states": [{"charge": 0, "net_spin_μB": 0, "structure_in_HSE06": {"point_group_within_0.04_Å": "3m", "in_words": "One In has 1 Si at 2.45 Å, 1 Na at 2.59 Å and 3 Si at 2.61 Å, and lies 0.27 Å from a site of Si, which in the perfect crystal has 4 neighbours at a mean 2.35 Å. One Na lies between the sites, with 3 Si at 2.54 Å, 1 In at 2.59 Å and 6 Si at 2.79 to 2.81 Å. The host's other largest moves are Si by 0.37 Å.", "nearest_atoms_Å": ["In -0.75 -0.75 0.75", "Na 0.75 0.75 -0.75", "Si -2.16 -2.16 2.16", "Si 2.24 2.24 0.68", "Si 2.24 -0.67 -2.24", "Si -0.67 2.24 -2.24", "Si 0.85 -2.05 -0.85", "Si -2.05 0.85 -0.85", "Si 0.85 0.85 2.05", "Si 0.77 0.77 -3.54", "Si 3.54 0.77 -0.77", "Si 0.77 3.54 -0.77"]}, "elastic_dipole_eV": {"HSE06": [15.1, 15.1, 15.1, -0.8, -0.8, 0.8], "DD-r²SCAN": [15.2, 15.2, 15.2, -0.8, -0.8, 0.8], "r²SCAN": [15.0, 15.0, 15.0, -0.8, -0.8, 0.8]}, "relaxation_volume_Å3": {"HSE06": 24.6, "DD-r²SCAN": 24.6, "r²SCAN": 24.9}, "slopes_of_the_formation_energy": {"meV_per_%_of_biaxial_strain": {"(0 0 1), (0 1 0), (1 0 0)": {"HSE06": -189, "DD-r²SCAN": -193, "r²SCAN": -191}}, "meV_per_%_of_strain_under_uniaxial_stress": {"[1 1 0], [1 0 -1], [0 1 -1]": {"HSE06": -97, "DD-r²SCAN": -98, "r²SCAN": -98}, "[1 -1 0], [0 1 1], [1 0 1]": {"HSE06": -80, "DD-r²SCAN": -82, "r²SCAN": -81}}}}], "agreement_of_the_methods": "Each of the defect's volumes and slopes has 3 methods. Of the 4 that aren't close to zero, they agree on every sign, and their range is a median 1% of the largest size.", "series_in_HSE06": {"hydrostatic_pressure": {"volume_change_%": [-1.5, 0.0, 1.5], "pressure_GPa": [1.52, 0.0, -1.42], "band_gap_eV": [1.109, 1.136, 1.162], "charge_0": {"change_in_formation_energy_meV": [229, 0, -223], "mean_distance_from_In_to_its_4_nearest_Si_Å": [2.562, 2.572, 2.582], "mean_distance_from_Na_to_its_9_nearest_Si_Å": [2.7, 2.714, 2.727]}}, "biaxial_strain_on_(0 0 1)_unless_another_is_named": {"strain_%": [-2.0, -1.0, 0.0, 1.0, 2.0], "stress_GPa": [-3.92, -1.9, 0.0, 1.8, 3.49], "volume_change_per_unit_strain": 1.26, "band_gap_eV": [0.89, 1.015, 1.136, 0.965, 0.799], "charge_0": {"change_in_formation_energy_meV": [388, 192, 0, -187, -370], "mean_distance_from_In_to_its_4_nearest_Si_Å": [2.555, 2.563, 2.572, 2.581, 2.59], "mean_distance_from_Na_to_its_9_nearest_Si_Å": [2.691, 2.702, 2.714, 2.725, 2.737]}}, "uniaxial_stress_along_[1 1 0]_unless_another_is_named": {"strain_%": [-1.0, 0.0, 1.0], "stress_GPa": [-1.76, 0.0, 1.7], "volume_change_per_unit_strain": 0.59, "band_gap_eV": [1.027, 1.136, 1.048], "charge_0": {"direction": ["[1 -1 0]", null, "[1 1 0]"], "change_in_formation_energy_meV": [80, 0, -96], "mean_distance_from_In_to_its_4_nearest_Si_Å": [2.568, 2.572, 2.577], "mean_distance_from_Na_to_its_9_nearest_Si_Å": [2.708, 2.714, 2.719]}}}, "run_times": ["HSE06 relaxation and search for lower states of the perfect supercell, in the DFT code (256 atoms): 30 s on one H200.", "HSE06 relaxation and search for lower states, in the DFT code (257 atoms): 44 s on one H100.", "HSE06 relaxations and searches for lower states under strain of the perfect supercell, in the DFT code, 2 runs (256 atoms): 59 to 105 s each on one H100.", "HSE06 relaxations and searches for lower states under strain of the perfect supercell, in the DFT code, 2 runs (256 atoms): 61 to 65 s each on one H200.", "HSE06 relaxations and searches for lower states under strain, in the DFT code (257 atoms): 252 s on one H100.", "DD-r²SCAN relaxation and search for lower states of the perfect supercell, in the DFT code (256 atoms): 47 s on one H200.", "DD-r²SCAN relaxation and search for lower states, in the DFT code (257 atoms): 51 s on one H100.", "r²SCAN relaxation and search for lower states of the perfect supercell, in the DFT code (256 atoms): 158 s on 16 vCPUs (AMD EPYC).", "r²SCAN relaxation and search for lower states, in the DFT code (257 atoms): 445 s on 16 vCPUs (Intel Xeon)."]}